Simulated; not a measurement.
{"material": "P6₃mc CdS(11-20) on P3₂21 CaIr₂P₂(10-10)", "family": "junctions of semiconductors and insulators", "design": {"substrate": "CaIr2P2", "film": "CdS", "fit": 1}, "method": "One abrupt interface between two stoichiometric slabs in vacuum, at 0 K, with the film strained to the substrate. Each crystal was relaxed beforehand in r²SCAN+rVV10 in VASP. The learned potential PET-MAD ranked its faces and endings, and with D3 chose the arrangement, and but for a ferromagnet set the film's thinning and inner displacements and each slab's far face, which DFT holds as they are. r²SCAN+rVV10 in our DFT code (PAW, 480 eV, dipole correction) relaxed up to 6 Å on each side of the interface, and the same atoms of each slab alone, for up to three pairs of endings. The values are those of the pair with the highest work of separation less what its two cuts cost in the potential. Band edges are those of the unstrained bulk crystals in HSE06, plus any spin–orbit shift from r²SCAN in VASP, lined up by the atoms' potentials in each slab's middle, and followed to the interface along any field there.", "check_against_measurements": {"summary": "The valence offsets were compared with published measurements on 103 pairs, whatever face was measured, and the conduction offsets on 40, many of them derived from measured gaps. They were 0.91 and 0.93 eV off (root mean square). Half of the valence offsets were within 0.38 eV, but 19 missed by over 1 eV, and the worst by 3.9 eV. Sorted afterwards, those with a face that is said to be made neutral by a partly filled plane, or with a warning of a field, did no better than predicting no change, and those with a gap of over 6 eV were about 1.2 eV off. The work and the dipole are unchecked. About a fifth of the library was added after this comparison: most of its magnets, ordered alloys and semimetals, every crystal of over 24 atoms, and those with Pr, Nd or a noble gas.", "properties": {"valence offset": {"bar": "missed, with a mean error in a change of 0.92 eV, against a bar of 0.35 and 1.76 for predicting no change", "least_change_taken_as_resolved": "0.95 eV"}, "conduction offset": {"bar": "missed, with a mean error in a change of 0.70 eV, against a bar of 0.35 and 1.42 for predicting no change", "least_change_taken_as_resolved": "0.95 eV"}}}, "warnings": ["Nothing tests whether the two crystals would react, or whether this interface could be grown. Other faces, endings or oxygen contents can give very different values."], "caution": "Some of these results are doubtful; see the notes after them.", "substrate": {"formula": "CaIr2P2", "space_group": "P3_221", "lattice_lengths_A": [6.59, 6.59, 7.04], "face": "(10-10)", "cells_in_the_ending": 1, "outer_planes_before_relaxing": "Ir, Ca at 0.7 Å, P at 1.0 Å, P at 1.7 Å", "hse06_gap_eV": 0.67, "spin_orbit_coupling_included": true, "bare_ionisation_energy_eV": 3.65, "bare_electron_affinity_eV": 2.97}, "film": {"formula": "CdS", "space_group": "P6_3mc", "lattice_lengths_A": [4.149, 4.149, 6.761], "face": "(11-20)", "cells_in_the_ending": 1, "outer_planes_before_relaxing": "Cd₂S₂, Cd₂S₂ at 2.1 Å", "hse06_gap_eV": 2.19, "spin_orbit_coupling_included": true, "bare_ionisation_energy_eV": 6.62, "bare_electron_affinity_eV": 4.43}, "fit": "1 cell of CdS(11-20) on 1 of CaIr₂P₂(10-10), with [0001] along [1-210], in 46.4 Å² and 96 atoms; the film is strained by −2.0% and −2.5% in the plane and +2.8% along its normal", "values": {"valence_offset_eV": -1.43, "conduction_offset_eV": 0.09, "work_of_separation_J_per_m2": 1.29, "shortest_distance_across_A": 2.36, "interface_dipole_eV": 1.54, "alignment": "between types I and II, as the two conduction edges are nearly level"}, "standard_errors": {}, "definitions": {"valence_offset_eV": "The film's valence edge less the substrate's.", "conduction_offset_eV": "The film's conduction edge less the substrate's.", "work_of_separation_J_per_m2": "The energy to part the interface into two relaxed slabs, with the film still strained.", "shortest_distance_across_A": "The shortest distance between an atom of the substrate and one of the film.", "interface_dipole_eV": "How far joining raises the film's levels against the substrate's, from where a common vacuum level puts them."}, "search": ["the learned potential PET-MAD, with D3's dispersion, relaxed 32 placings, and has a work of separation of 1.38 J/m² for this one", "CaIr₂P₂ ends, before relaxing and in one cell of its face, in Ir, Ca at 0.7 Å, P at 1.0 Å, P at 1.7 Å", "CdS ends, before relaxing and in one cell of its face, in Cd₂S₂, Cd₂S₂ at 2.1 Å"], "other_endings": [], "bonding": "shortest distance across 2.36 Å (S–Ir, the film's atom first); contacts within 1.17 times their covalent radii and 0.7 Å of both atoms' shortest: S–Ir 2.2 per nm² at 2.36 Å, Cd–P 4.3 per nm² at 2.61–2.90 Å, S–Ca 2.2 per nm² at 2.67 Å", "structure": {"cell_A": [[6.59, 0.0, 0.0], [0.0, 7.04, 0.0], [0.0, 0.0, 56.0]], "symbols": "Ir Ca P P Ir P Ca Ir Ir P Ir P P Ca Ir Ir Ca P P Ir P Ca Ir Ir P Ir P P Ca Ir Ir Ca P P Ir P Ca Ir Ir P Ir P P Ca Ir Ir Ca P P Ir P Ca Ir Ir P Ir P P Ca Ir Cd Cd S S Cd Cd S S Cd Cd S S Cd Cd S S Cd Cd S S Cd Cd S S Cd Cd S S Cd Cd S S Cd Cd S S", "substrate_atoms": 60, "positions_from_the_learned_potential_A": [[1.98, 5.87, 7.39], [4.63, 6.99, 8.05], [3.18, 4.25, 8.22], [1.87, 0.38, 8.85], [2.93, 2.34, 9.46], [5.25, 2.69, 9.35], [0.81, 4.68, 10.02], [4.32, 4.68, 10.24], [0.17, 1.18, 10.18], [5.24, 6.74, 10.84], [2.91, 7.04, 10.99], [1.85, 2.03, 11.49], [2.93, 4.99, 12.1], [4.68, 2.37, 12.34], [4.89, 5.87, 12.93], [1.6, 3.52, 13.11], [1.3, 0.0, 13.62], [6.23, 4.39, 13.94], [5.09, 0.3, 14.59], [6.14, 2.35, 15.1], [1.86, 2.65, 15.22], [3.98, 4.69, 15.88], [0.9, 4.69, 15.88], [3.4, 1.17, 15.88], [1.86, 6.74, 16.53], [6.14, 0.0, 16.65], [5.09, 2.05, 17.16], [6.23, 5.0, 17.81], [1.3, 2.35, 18.14], [1.6, 5.87, 18.64], [4.89, 3.52, 18.82], [4.6, 0.0, 19.32], [2.93, 4.39, 19.64], [1.8, 0.3, 20.3], [2.85, 2.35, 20.81], [5.15, 2.65, 20.92], [0.69, 4.69, 21.58], [4.19, 4.69, 21.58], [0.1, 1.17, 21.58], [5.15, 6.74, 22.24], [2.85, 0.0, 22.36], [1.8, 2.05, 22.86], [2.93, 5.0, 23.52], [4.6, 2.35, 23.84], [4.89, 5.87, 24.35], [1.59, 3.53, 24.51], [1.36, 7.04, 25.1], [6.21, 4.38, 25.33], [5.13, 0.31, 25.99], [6.19, 2.33, 26.45], [1.93, 2.63, 26.61], [4.1, 4.72, 27.42], [1.01, 4.7, 27.17], [3.46, 1.16, 27.3], [1.92, 6.69, 28.04], [6.21, 0.01, 28.01], [5.17, 2.02, 28.62], [6.55, 5.07, 29.24], [1.4, 2.44, 29.46], [4.96, 3.71, 30.02], [1.94, 6.01, 47.99], [5.24, 0.5, 47.99], [4.22, 5.4, 48.61], [0.93, 1.11, 48.6], [1.6, 2.12, 46.41], [4.89, 4.4, 46.41], [4.15, 1.99, 46.29], [0.85, 4.53, 46.29], [1.62, 5.63, 44.15], [4.92, 0.89, 44.16], [4.15, 5.53, 44.24], [0.86, 0.99, 44.23], [1.6, 2.06, 42.07], [4.9, 4.45, 42.07], [4.13, 2.05, 42.07], [0.83, 4.47, 42.07], [1.6, 5.58, 39.94], [4.9, 0.93, 39.94], [4.13, 5.57, 39.94], [0.83, 0.95, 39.94], [1.6, 2.06, 37.81], [4.9, 4.45, 37.81], [4.13, 2.05, 37.81], [0.83, 4.47, 37.81], [1.59, 5.58, 35.68], [4.86, 0.91, 35.68], [4.12, 5.53, 35.65], [0.8, 0.93, 35.74], [1.62, 2.1, 33.7], [4.88, 4.39, 33.54], [4.14, 1.97, 33.48], [0.82, 4.48, 33.54], [1.47, 5.57, 31.35], [4.98, 0.86, 31.34], [4.03, 5.46, 31.35], [0.91, 0.95, 31.61]], "relaxed_positions_A": [[1.98, 5.87, 7.39], [4.63, 6.99, 8.05], [3.18, 4.25, 8.22], [1.87, 0.38, 8.85], [2.93, 2.34, 9.46], [5.25, 2.69, 9.35], [0.81, 4.68, 10.02], [4.32, 4.68, 10.24], [0.17, 1.18, 10.18], [5.24, 6.74, 10.84], [2.91, 7.04, 10.99], [1.85, 2.03, 11.49], [2.93, 4.99, 12.1], [4.68, 2.37, 12.34], [4.89, 5.87, 12.93], [1.6, 3.52, 13.11], [1.3, 0.0, 13.62], [6.23, 4.39, 13.94], [5.09, 0.3, 14.59], [6.14, 2.35, 15.1], [1.86, 2.65, 15.22], [3.98, 4.69, 15.88], [0.9, 4.69, 15.88], [3.4, 1.17, 15.88], [1.86, 6.74, 16.53], [6.14, 0.0, 16.65], [5.09, 2.05, 17.16], [6.23, 5.0, 17.81], [1.3, 2.35, 18.14], [1.6, 5.87, 18.64], [4.89, 3.52, 18.82], [4.6, 0.0, 19.32], [2.93, 4.39, 19.64], [1.8, 0.3, 20.3], [2.85, 2.35, 20.81], [5.15, 2.65, 20.92], [0.69, 4.69, 21.58], [4.19, 4.69, 21.58], [0.1, 1.17, 21.58], [5.15, 6.74, 22.24], [2.85, 0.0, 22.36], [1.8, 2.05, 22.86], [2.93, 5.0, 23.52], [4.6, 2.35, 23.84], [4.89, 5.87, 24.35], [1.6, 3.52, 24.52], [1.29, 7.03, 25.04], [6.23, 4.38, 25.34], [5.06, 0.29, 26.03], [6.14, 2.33, 26.51], [1.87, 2.64, 26.61], [4.06, 4.72, 27.38], [0.95, 4.7, 27.25], [3.4, 1.15, 27.34], [1.82, 6.72, 27.95], [6.15, 0.02, 28.08], [5.09, 2.05, 28.63], [6.5, 5.08, 29.3], [1.32, 2.41, 29.46], [4.91, 3.72, 30.08], [1.96, 6.0, 48.01], [5.26, 0.5, 48.01], [4.24, 5.4, 48.63], [0.95, 1.1, 48.63], [1.62, 2.11, 46.43], [4.91, 4.39, 46.44], [4.16, 1.98, 46.32], [0.87, 4.52, 46.31], [1.64, 5.62, 44.18], [4.94, 0.88, 44.18], [4.17, 5.52, 44.26], [0.88, 0.98, 44.26], [1.62, 2.06, 42.1], [4.91, 4.45, 42.1], [4.15, 2.04, 42.1], [0.85, 4.46, 42.1], [1.62, 5.58, 39.96], [4.91, 0.93, 39.97], [4.15, 5.56, 39.96], [0.85, 0.94, 39.96], [1.62, 2.06, 37.83], [4.91, 4.45, 37.83], [4.15, 2.04, 37.83], [0.85, 4.46, 37.83], [1.61, 5.59, 35.71], [4.87, 0.91, 35.67], [4.14, 5.52, 35.67], [0.81, 0.92, 35.77], [1.66, 2.1, 33.74], [4.86, 4.37, 33.53], [4.17, 1.94, 33.45], [0.81, 4.46, 33.61], [1.42, 5.53, 31.39], [5.04, 0.81, 31.26], [3.97, 5.45, 31.38], [0.94, 0.94, 31.67]], "largest_force_eV_per_A": 0.049}, "notes_on_the_results": {"known_limit": "An outer plane is only partly filled on CaIr₂P₂(10-10) (which keeps Ir of a plane of Ir₂). Such a face's bare levels may be far from a real surface's, and so may the line-up where the crystals hardly bond. The comparison with measurements didn't count these among its partly filled polar planes.", "warnings": ["Alone, the slab of CaIr₂P₂ has states deep in its gap, as a face that isn't fully reconstructed does. Its bare levels, the dipole and the work may therefore be far from a real surface's.", "The joined cell has next to no gap in r²SCAN, so the offsets depend on how the states there are filled."]}, "run_times": ["structure search with the learned potential PET-MAD and D3 (96 atoms): 176 s on 16 vCPUs (AMD EPYC).", "r²SCAN+rVV10 potentials and edges of a bulk crystal in our DFT code, 2 runs (4 to 15 atoms): 5 to 7 s each on 16 vCPUs (AMD EPYC, Intel Xeon).", "HSE06 band edges of a bulk crystal in our DFT code (15 atoms): 17 s on 60 vCPUs (AMD EPYC).", "HSE06 band edges of a bulk crystal in our DFT code (4 atoms): 23 s on 16 vCPUs (Intel Xeon).", "r²SCAN+rVV10 relaxation of a slab in our DFT code, 3 runs (36 to 96 atoms): 21 to 491 s each on 16 vCPUs (AMD EPYC).", "r²SCAN+rVV10 single point of a slab in our DFT code, 3 runs (36 to 96 atoms): 24 to 296 s each on 16 vCPUs (AMD EPYC, Intel Xeon)."]}